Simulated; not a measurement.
{"reaction": "SiH3N(CH3)2 + CH3CH(CH3)OH → SiH3OCH(CH3)2 + HN(CH3)2", "what": "Protolysis in the gas: the CH3CH(CH3)O of CH3CH(CH3)OH takes the place of N(CH3)2 on Si, and that leaves with its H.", "about": "One reaction of two uncharged molecules in the gas. The first is a precursor for atomic layer or chemical vapour deposition, a fragment of one or the product of its earlier exchanges, and the other a co-reactant, etchant, by-product or radical that it may meet. Such reactions run where doses overlap, and are only analogues of those on a surface. The reaction was listed by rule, so the same pair may react faster in another way, and its molecules may never have been made. Each is taken as a monomer, though some, such as BH3 and many of Al's, dimerise. Formulas show which atoms are joined, and no multiple bonds.", "method": {"program": "PySCF 2.15.1, in Gaussian basis sets with density fitting. Elements beyond Kr have scalar-relativistic core potentials, and lighter ones no relativity.", "search": "The learned potential OrbMol-v2 searched each molecule's shapes, conformers and spins. It sought the path from random guesses with the bonds half made, and by drawing the free molecules together, and followed each saddle down on both sides. Isomers of one complex are taken to interconvert freely.", "structures": "The lowest few forms of each molecule and the lowest path's saddles were relaxed in ωB97X-D3(BJ), in def2-TZVP with def2-SVP on C and H. So were that path's intermediates, and the reactants' complex and the deepest one where the potential binds them by over 34 kJ/mol, in one whole spin. That functional also gave the harmonic vibrations (by finite differences), the dipoles, the Mayer bond orders and the Hirshfeld charges, whose free atoms are spherical, spin-restricted Hartree–Fock ones.", "energies": "Single points on those structures in def2-TZVPD, with no counterpoise correction. ωB97M-V is the main method, and each molecule has the spin that is lowest in it. Open shells are unrestricted, and so is a singlet saddle, pair's complex or molecule with a partly filled d shell, where ωB97X-D3(BJ) finds that lower. Those states were tested for stability only in that functional, from which the others start. The d⁰ molecules of Cr, Ru and Os were tested too, unless a doubt says otherwise, but are taken as open shells only where all four functionals prefer that by 8 kJ/mol or more, since exact exchange favours it. Other singlet molecules are restricted and untested. r²SCAN has no exact exchange, and usually puts barriers too low. Spin–orbit coupling is left out, but for the levels of free O, OH and halogen atoms, which are from separate first-order PBE0 runs in our DFT code.", "CCSD(T)": "On restricted Hartree–Fock orbitals with a frozen core, in def2-TZVPP, plus MP2's change on going to def2-QZVPP. It isn't extrapolated to a complete basis. Transition metals' outer s and p shells, and the d shells of Ga to Br and In to I, are correlated in these valence bases with no counterpoise correction, which overbinds their saddles and complexes (by up to 26 kJ/mol, or 39%, in a few tests in MP2).", "thermal_terms": "Ideal gases at 1 bar, of rigid rotors with unscaled harmonic vibrations, each in one conformer. The entropy of modes under about 100 cm⁻¹ is damped by Grimme's formula. All the methods share these terms.", "rates": "Transition-state theory from the free reactants over each saddle, with Eckart's tunnelling. That is in series with their meeting, as hard spheres 5 Å across, and with the products' parting, by detailed balance with such a meeting (or for a single product, with its falling apart at kT/h). They're forward rates, in the limit of high pressure, with any complex in a steady state. An error of 10 kJ/mol changes one eightfold at 300 °C. The shared entropies' error can be tenfold too, and isn't in the spread."}, "known_errors": ["Against measurements on small molecules, ωB97M-V missed three of our five marks. Its reaction enthalpies are off by 7 kJ/mol on average (8%) in 27 cases with no transition metal, which passed, and by 20 (24%) in 14 with one, which missed. Its 16 rates of abstraction are off threefold on average, which passed. Its 12 other rates are off twentyfold, and their changes between like cases by 106%, which missed. The worst are its only two of transition metals: Ti(NMe2)4 with NH3 is ten million times too slow, for no known reason, and Fe(CO)4 with H2, which changes spin, 20,000 times too fast. Its 20 activation energies are off by 7 kJ/mol (42%), which missed. In that order CCSD(T), which lacks that Ti case, is off by 6%, 16%, elevenfold, eightfold and 21%. Four more cases have no calculated rate. Nearly all the rates are of silanes and germanes, and none is of Mo, W, Ru, Rh or Ir, nor of an exchange between centres, a silylation, an addition to an oxo or a transfer of O.", "In 47 random cases with a rate, most of them small, a separate search from other random starts gave one over ten times higher in 1 (2%), by 300,000 times, and over ten times lower in 2.", "DFT refines only the potential's lowest saddle for a stage, unless that fails. "], "molecules": {"SiH3N(CH3)2": {"spin": "singlet", "reacting_bonds": ["Si–N 1.72 Å, order 1.11"], "charges_e": ["Si +0.34"], "dipole_D": 1.06, "symmetry_number": 1}, "CH3CH(CH3)OH": {"spin": "singlet", "reacting_bonds": ["H–O 0.96 Å, order 0.98"], "dipole_D": 1.7, "symmetry_number": 1}, "SiH3OCH(CH3)2": {"spin": "singlet", "reacting_bonds": ["Si–O 1.64 Å, order 1.13"], "charges_e": ["Si +0.37"], "dipole_D": 1.33, "symmetry_number": 1}, "HN(CH3)2": {"spin": "singlet", "reacting_bonds": ["H–N 1.01 Å, order 0.98"], "dipole_D": 1.07, "symmetry_number": 1}}, "reaction_enthalpy_at_298_K_kJ_mol": {"ωB97M-V": -40.6, "PW6B95-D3(BJ)": -41.1, "PBE0-D3(BJ)": -37.4, "r²SCAN-D4": -41.9, "CCSD(T)": -41.2, "range": "4.5 kJ/mol, 11% of their mean size", "signs": "agree"}, "of_which_zero_point_kJ_mol": 2.4, "reaction_entropy_at_298_K_J_mol_K": -2.2, "ωB97M-V_reaction_free_energy_at_1_bar_kJ_mol": {"100 °C": -39.5, "200 °C": -38.6, "300 °C": -37.6, "400 °C": -36.5}, "paths": [{"whole_spin": "singlet", "tries": 176, "path": "The lowest found. A lower one may exist.", "stages": [{"saddle_between": "the reactants' complex and the products' complex, by descents on the potential, whose saddle is like this one", "imaginary_mode_cm-1": "1159i", "enthalpy_over_the_free_reactants_at_298_K_kJ_mol": {"ωB97M-V": 50.8, "PW6B95-D3(BJ)": 54.8, "PBE0-D3(BJ)": 43.6, "r²SCAN-D4": 39.1, "CCSD(T)": 53.2, "range": "15.7 kJ/mol, 33% of their mean size", "signs": "agree"}, "of_which_zero_point_kJ_mol": -2.3, "entropy_at_298_K_J_mol_K": -188.8, "parting": ["Si–N 1.86 Å, order 0.79", "H–O 1.24 Å, order 0.46"], "forming": ["Si–O 2.07 Å, order 0.49", "H–N 1.25 Å, order 0.49"], "charge_on_the_first_reactants_atoms_e": 0.07, "structure_Å": "C 0.00 0.00 0.00; H 0.19 0.20 -1.06; H -0.65 0.80 0.40; H 0.96 0.02 0.54; N -0.63 -1.31 0.15; C -0.81 -1.70 1.55; H 0.15 -1.68 2.07; H -1.22 -2.72 1.60; H -1.52 -1.02 2.06; Si -2.20 -1.49 -0.85; H -3.01 -2.72 -0.60; H -2.21 -0.83 -2.18; H -2.99 -0.49 -0.02; C -1.66 -4.48 -3.05; H -2.63 -3.96 -3.09; H -1.05 -4.14 -3.90; H -1.85 -5.56 -3.15; C -0.95 -4.16 -1.74; H -1.59 -4.50 -0.90; C 0.40 -4.86 -1.64; H 1.07 -4.54 -2.45; H 0.29 -5.96 -1.69; H 0.90 -4.62 -0.68; O -0.77 -2.76 -1.65; H -0.28 -2.21 -0.64"}]}], "rates": {"°C": [100, 200, 300, 400], "log10_rate_constant_cm3_per_molecule_and_s": {"ωB97M-V": [-23.1, -21.6, -20.6, -19.9], "PW6B95-D3(BJ)": [-23.6, -22.1, -21.0, -20.2], "PBE0-D3(BJ)": [-22.0, -20.8, -20.0, -19.3], "r²SCAN-D4": [-21.4, -20.3, -19.6, -19.0], "CCSD(T)": [-23.4, -21.9, -20.8, -20.1], "range": [2.2, 1.8, 1.4, 1.2]}, "ωB97M-V_log10_chance_per_collision": [-13.6, -12.2, -11.3, -10.6], "ωB97M-V_limited_at_300_°C_by": "a saddle", "ωB97M-V_tunnelling_factor_at_the_highest_saddle": [2.6, 1.8, 1.5, 1.3]}, "run_times": ["search over shapes, conformers and spins, with the learned potential OrbMol-v2, 4 runs (10 to 15 atoms): 19 to 33 s each on 4 vCPUs (AMD EPYC).", "ωB97X-D3(BJ) relaxations and vibrations, and single points in four functionals, in PySCF, 3 runs (10 to 13 atoms): 95 to 245 s each on 4 vCPUs (AMD EPYC).", "ωB97X-D3(BJ) relaxations and vibrations, and single points in four functionals, in PySCF (15 atoms): 421 s on 8 vCPUs (AMD EPYC).", "search for a reaction's path, with the learned potential OrbMol-v2, 2 runs (25 atoms): 767 to 1,385 s each on 16 vCPUs (AMD EPYC).", "ωB97X-D3(BJ) saddle search and vibrations, and single points in four functionals, in PySCF (25 atoms): 1,208 s on 8 vCPUs (AMD EPYC).", "CCSD(T) in a triple-zeta basis, and MP2 in that and a quadruple-zeta one, in PySCF (25 atoms): 4,836 s on 32 vCPUs (Intel Xeon).", "CCSD(T) in a triple-zeta basis, and MP2 in that and a quadruple-zeta one, in PySCF, 2 runs (12 to 13 atoms): 253 to 349 s each on 8 vCPUs (AMD EPYC, Intel Xeon).", "CCSD(T) in a triple-zeta basis, and MP2 in that and a quadruple-zeta one, in PySCF (15 atoms): 657 s on 16 vCPUs (AMD EPYC).", "CCSD(T) in a triple-zeta basis, and MP2 in that and a quadruple-zeta one, in PySCF (10 atoms): 91 s on 4 vCPUs (AMD EPYC)."]}